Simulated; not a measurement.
{"series": "Wet etching by two HF, with 3 further water molecules: M(OH)₂(H₂O)–NHM(OH)₂(H₂O)", "what_changes": "the element M", "about": "These values are gathered from the members' own records, and the series may have further members that aren't given here. A pair of members is compared in the methods that have both. The methods disagree on it if two put it in opposite orders, each by more than any stated margin, and it's otherwise too close to tell if one is within that margin. Signs are counted likewise. A percentage is null where the mean size is within the margin. Agreement between methods doesn't show that they're right.", "quantities": [{"quantity": "the free-energy barrier at 25 °C, in kJ/mol, as the largest rise from the separate reactants, their complex or an intermediate", "methods_and_checks": ["Each cluster is a free molecule, whose name gives the bond that breaks after a dash, or as atoms 1 and 2 of its SMILES, and one step's rate isn't a film's etch rate. The functionals' values are def2-TZVPD single points by PySCF 2.15.1, in SMD water unless another continuum is named, on B3LYP-D4's structures, which a learned potential proposed, and with B3LYP-D4's vibrations. Any CCSD(T) is Psi4 1.11's DLPNO, with MP2's correction to the basis limit and ωB97M-V's solvation. The separate reactants are the cluster alone, and the etchant with its waters, each at 1 mol/L but for water, which is pure. Every method's barrier is along the path whose top is the lowest found by ωB97M-V, though it may start from a minimum beside that path, and every method's highest free energy is on that same path, which needn't be the lowest by the other methods. These calculations missed their check against measurements. ωB97M-V's barriers are 13 kJ/mol (17%) off on average for molecules in water, and order 49 of 53 clearly different pairs rightly, but its differences are about as far off as the measured ones are large. Against films' etch rates it's 27 kJ/mol (30%) off for Si, Ge and their compounds, and 44 (54%) too low for metals' oxides. It orders only 24 of 35 clear pairs of films rightly, and wrongly makes nitride faster than silica in dilute HF, and Ge slower than Si in H₂O₂.", "A metal starts with at most four neighbours here, fewer than it has in many solids, and so may react far more easily than its film. Its levels include its uptake of water, which is taken to be fast, so they aren't like for like with a nonmetal's. It can take up only the case's own few waters, which it shares with any second metal, so it may still have too few.", "The etchant's parts start together, and the cost of bringing them together from a dilute bath is left out."], "members": [{"member": "Al(OH)₂(H₂O)–NHAl(OH)₂(H₂O)", "note": "Binding first. Its zero leaves out the coming together of HF and HF from a dilute bath, whose free energy is +4 kJ/mol by ωB97M-V at 1 mol/L, from three waters round each. The cluster's form has NH₂(Al)(Al) and OH(Al) in place of the named form's NH(Al)(Al) and OH₂(Al), since none was found that is clearly lower by ωB97M-V. Its record lists a doubt.", "ωB97M-V": 58.7, "PBE0-D3(BJ)": 53.5, "r²SCAN-D4": 53.5, "LC-ωPBE-D3(BJ)": 59.3, "ωB97M-V in C-PCM": 55.3}, {"member": "Ga(OH)₂(H₂O)–NHGa(OH)₂(H₂O)", "note": "Binding first. Its zero leaves out the coming together of HF and HF from a dilute bath, whose free energy is +4 kJ/mol by ωB97M-V at 1 mol/L, from three waters round each. The cluster's form has NH₂(Ga)(Ga) and OH(Ga) in place of the named form's NH(Ga)(Ga) and OH₂(Ga), since none was found that is clearly lower by ωB97M-V. Its record lists a doubt.", "ωB97M-V": 69.9, "PBE0-D3(BJ)": 61.9, "r²SCAN-D4": 68.3, "LC-ωPBE-D3(BJ)": 64.7, "ωB97M-V in C-PCM": 64.8}], "agreement": {"margin": 4.0, "all methods": {"on_each_member's_sign": {"agree": 2, "disagree": 0}, "on_each_pair's_order": {"agree": 1, "disagree": 0}}, "PBE0-D3(BJ) against ωB97M-V": {"on_each_member's_sign": {"agree": 2, "disagree": 0}, "on_each_pair's_order": {"agree": 1, "disagree": 0}, "mean_difference": -6.6, "mean_absolute_difference_as_percent_of_the_mean_size": 10.3, "mean_absolute_difference_in_changes_between_members_as_percent_of_their_mean_size": 25.0}, "r²SCAN-D4 against ωB97M-V": {"on_each_member's_sign": {"agree": 2, "disagree": 0}, "on_each_pair's_order": {"agree": 1, "disagree": 0}, "mean_difference": -3.4, "mean_absolute_difference_as_percent_of_the_mean_size": 5.3, "mean_absolute_difference_in_changes_between_members_as_percent_of_their_mean_size": 32.1}, "LC-ωPBE-D3(BJ) against ωB97M-V": {"on_each_member's_sign": {"agree": 2, "disagree": 0}, "on_each_pair's_order": {"agree": 1, "disagree": 0}, "mean_difference": -2.3, "mean_absolute_difference_as_percent_of_the_mean_size": 4.5, "mean_absolute_difference_in_changes_between_members_as_percent_of_their_mean_size": 51.8}, "ωB97M-V in C-PCM against ωB97M-V": {"on_each_member's_sign": {"agree": 2, "disagree": 0}, "on_each_pair's_order": {"agree": 1, "disagree": 0}, "mean_difference": -4.25, "mean_absolute_difference_as_percent_of_the_mean_size": 6.6, "mean_absolute_difference_in_changes_between_members_as_percent_of_their_mean_size": 15.2}}}, {"quantity": "the path's highest free energy above the separate reactants at 25 °C, in kJ/mol", "methods_and_checks": ["Each cluster is a free molecule, whose name gives the bond that breaks after a dash, or as atoms 1 and 2 of its SMILES, and one step's rate isn't a film's etch rate. The functionals' values are def2-TZVPD single points by PySCF 2.15.1, in SMD water unless another continuum is named, on B3LYP-D4's structures, which a learned potential proposed, and with B3LYP-D4's vibrations. Any CCSD(T) is Psi4 1.11's DLPNO, with MP2's correction to the basis limit and ωB97M-V's solvation. The separate reactants are the cluster alone, and the etchant with its waters, each at 1 mol/L but for water, which is pure. Every method's barrier is along the path whose top is the lowest found by ωB97M-V, though it may start from a minimum beside that path, and every method's highest free energy is on that same path, which needn't be the lowest by the other methods. These calculations missed their check against measurements. ωB97M-V's barriers are 13 kJ/mol (17%) off on average for molecules in water, and order 49 of 53 clearly different pairs rightly, but its differences are about as far off as the measured ones are large. Against films' etch rates it's 27 kJ/mol (30%) off for Si, Ge and their compounds, and 44 (54%) too low for metals' oxides. It orders only 24 of 35 clear pairs of films rightly, and wrongly makes nitride faster than silica in dilute HF, and Ge slower than Si in H₂O₂.", "A metal starts with at most four neighbours here, fewer than it has in many solids, and so may react far more easily than its film. Its levels include its uptake of water, which is taken to be fast, so they aren't like for like with a nonmetal's. It can take up only the case's own few waters, which it shares with any second metal, so it may still have too few.", "The etchant's parts start together, and the cost of bringing them together from a dilute bath is left out."], "members": [{"member": "Al(OH)₂(H₂O)–NHAl(OH)₂(H₂O)", "ωB97M-V": -21.2, "PBE0-D3(BJ)": -12.0, "r²SCAN-D4": -30.8, "LC-ωPBE-D3(BJ)": -20.5, "ωB97M-V in C-PCM": -25.1}, {"member": "Ga(OH)₂(H₂O)–NHGa(OH)₂(H₂O)", "ωB97M-V": 4.1, "PBE0-D3(BJ)": 14.2, "r²SCAN-D4": 0.1, "LC-ωPBE-D3(BJ)": 15.4, "ωB97M-V in C-PCM": -6.3}], "agreement": {"margin": 4.0, "all methods": {"on_each_member's_sign": {"agree": 1, "disagree": 1}, "on_each_pair's_order": {"agree": 1, "disagree": 0}}, "PBE0-D3(BJ) against ωB97M-V": {"on_each_member's_sign": {"agree": 2, "disagree": 0}, "on_each_pair's_order": {"agree": 1, "disagree": 0}, "mean_difference": 9.65, "mean_absolute_difference_as_percent_of_the_mean_size": 76.3, "mean_absolute_difference_in_changes_between_members_as_percent_of_their_mean_size": 3.6}, "r²SCAN-D4 against ωB97M-V": {"on_each_member's_sign": {"agree": 1, "disagree": 0, "too_close_to_tell": 1}, "on_each_pair's_order": {"agree": 1, "disagree": 0}, "mean_difference": -6.8, "mean_absolute_difference_as_percent_of_the_mean_size": 53.8, "mean_absolute_difference_in_changes_between_members_as_percent_of_their_mean_size": 22.1}, "LC-ωPBE-D3(BJ) against ωB97M-V": {"on_each_member's_sign": {"agree": 2, "disagree": 0}, "on_each_pair's_order": {"agree": 1, "disagree": 0}, "mean_difference": 6.0, "mean_absolute_difference_as_percent_of_the_mean_size": 47.4, "mean_absolute_difference_in_changes_between_members_as_percent_of_their_mean_size": 41.9}, "ωB97M-V in C-PCM against ωB97M-V": {"on_each_member's_sign": {"agree": 1, "disagree": 1}, "on_each_pair's_order": {"agree": 1, "disagree": 0}, "mean_difference": -7.15, "mean_absolute_difference_as_percent_of_the_mean_size": 56.5, "mean_absolute_difference_in_changes_between_members_as_percent_of_their_mean_size": 25.7}}}]}